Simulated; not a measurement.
{"formula": "BaSr4Nb5O15", "space_group": "P4/mmm", "property": "plasma frequency and Fermi velocity", "method": {"name": "r²SCAN", "program": "The DFT code and BoltzTraP2 26.3.1", "known_error": "In our tests on 28 metals, its plasma frequencies missed the measured ones by 13% in the median and were mostly too high, most of all in the magnets Fe and FeSn, at 1.7 and 2.6 times the measured."}, "notes": ["BoltzTraP2 interpolated the bands from 1071 irreducible k-points. The sums over the Fermi surface are at 300 K, without spin–orbit coupling. The plasma frequency is Drude's, unscreened. All electrons are taken to have one mean free path λ, which isn't calculated. Correlations that make electrons heavier are left out."], "values": {"plasma_frequency_eV": 4.67, "rms_fermi_velocity_1e5_m_per_s": 6.78, "resistivity_times_mean_free_path_1e-16_ohm_m2": 15.5, "lowest_plasma_frequency_eV": 4.49, "highest_plasma_frequency_eV": 4.75, "resistivity_times_mean_free_path_along_best_axis_1e-16_ohm_m2": 14.6, "resistivity_times_mean_free_path_along_worst_axis_1e-16_ohm_m2": 17.7}, "structure": {"cell": {"a": 4.048, "c": 20.264}, "sites": [["Ba", "1a", 0, 0, 0], ["Sr", "2g", 0, 0, 0.2007], ["Sr", "2g", 0, 0, 0.4002], ["Nb", "1d", 0.5, 0.5, 0.5], ["Nb", "2h", 0.5, 0.5, 0.1021], ["Nb", "2h", 0.5, 0.5, 0.3009], ["O", "1c", 0.5, 0.5, 0], ["O", "2e", 0, 0.5, 0.5], ["O", "2h", 0.5, 0.5, 0.2017], ["O", "2h", 0.5, 0.5, 0.4005], ["O", "4i", 0, 0.5, 0.1037], ["O", "4i", 0, 0.5, 0.3012]], "relaxed_in": "r²SCAN", "starting_structure": "a guess, made by putting other elements into another crystal's structure, and relaxing or resizing it with learned potentials"}, "ground_state": {"method": "r²SCAN", "program": "dft", "energy_above_hull_meV_per_atom": 2, "magnetic_order": "none"}, "notes_on_the_results": {"notes": ["The plasma frequency is 4.75 eV in the ab plane and 4.49 along c, with a root mean square of 4.67. On their own k-mesh, these sums have 0.24 states per eV and atom at the Fermi level.", "The resistivity times λ is 14.6 × 10⁻¹⁶ Ω m² in the ab plane and 17.7 along c, with a harmonic mean of 15.5."]}, "run_times": {"this_property": ["r²SCAN single point with band energies, 9 runs (25 atoms, 128 k-points): from 16 s (bands at 40 k-points) to 84 s (bands at 1,071 k-points) on 16 vCPUs (AMD EPYC), summing to 6.1 min.", "BoltzTraP2, band interpolation and Boltzmann transport, 5 runs (25 atoms): from 9 s (11 bands, 180 irreducible k-points) to 17 s (13 bands, 1,071 irreducible k-points) on 4 vCPUs (AMD EPYC), summing to 58 s.", "Together these used 1.7 vCPU-hours."]}}